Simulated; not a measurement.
{"formula": "Ra2CeAg5S6", "space_group": "C2/m", "property": "effective masses", "method": {"name": "r²SCAN without spin–orbit coupling or phonons, as the bare bands' conductivity masses, averaged over each edge's carriers at 300 K", "program": "The DFT code and BoltzTraP2 26.3.1"}, "notes": ["A carrier's mass is the harmonic mean over directions.", "The distance to the next band is the least at one k-point, among the states within 0.1 eV of the edge.", "The masses are averaged over magnetic domains.", "Spin–orbit coupling on its heavy atoms can change the masses markedly.", "The moments are held in their order, which a real crystal may have lost at 300 K. Another order, even of nearly the same energy, can halve or double a heavy mass.", "Values are capped at 50 mₑ. A heavier mass is only rough, and the interpolation's noise can make it far too light.", "The remaining notes are on the crystal's structure and ground state.", "Nearly all the compounds of Ra from which the hull is built are copies of like elements' compounds, so a missing competing phase is likelier than usual.", "r²SCAN leaves the 4f electron of trivalent Ce at the Fermi level, which can make an insulator a metal. A partly filled 4f shell has several states in r²SCAN, and a calculation can end in one that is up to 0.1 eV per atom above the lowest.", "r²SCAN can choose the wrong magnetic order, or give one to a crystal that really has none."], "caution": "Some of these results are doubtful; see the notes after them.", "values": {"electron_mass_mₑ": 1.5, "electron_masses_by_direction_mₑ": {"at 3° from the normal to the bc plane": 1.2, "along b": 1.4, "at 3° from c": 2.1}, "electron_density_of_states_mass_mₑ": 1.0, "effective_density_of_conduction_states_at_300_K_per_cm3": 2.6e+19, "distance_to_the_next_conduction_band_of_its_spin_eV": 0.09, "hole_mass_mₑ": "over 50", "hole_masses_by_direction_mₑ": {"along b": "over 50", "at 20° from a": "over 50", "at 20° from the normal to the ab plane": "over 50"}, "hole_density_of_states_mass_mₑ": 22, "effective_density_of_valence_states_at_300_K_per_cm3": 2.5e+21, "distance_to_the_next_valence_band_of_its_spin_eV": 0.89}, "structure": {"cell": {"a": 14.181, "b": 4.32, "c": 11.234, "beta": 93.86}, "sites": [["Ag", "2a", 0, 0, 0], ["Ag", "4i", 0.0227, 0, 0.2532], ["Ag", "4i", 0.3621, 0, 0.0375], ["Ra", "4i", 0.2496, 0, 0.7125], ["Ce", "2d", 0, 0.5, 0.5], ["S", "4i", 0.1285, 0, 0.4496], ["S", "4i", 0.1582, 0, 0.0917], ["S", "4i", 0.4208, 0, 0.2582]], "relaxed_in": "r²SCAN", "starting_structure": "a guess, made by putting other elements into another crystal's structure, with its cell estimated from like compounds, by learned potentials and a fit to DFT's volumes"}, "ground_state": {"method": "r²SCAN", "program": "dft", "energy_above_hull_meV_per_atom": 0, "magnetic_order": "antiferromagnetic", "kind_of_order_is_decided_in_this_method": false}, "notes_on_the_results": {"notes": ["Holes: 570 mₑ along b, 1100 at 20° from a and 3400 at 20° from the normal to the ab plane, with a harmonic mean of 1000. Their density-of-states mass, with all bands and valleys, is 21.5 mₑ. At the edge's own wavevector, the next band of its spin lies 1.31 eV lower. Among the states within 0.1 eV of the edge, that vertical distance falls to about 0.89 eV.", "The gap of these bands, 0.92 eV, is well under HSE06's, 2.37, so their edges may be other states than the real ones, or have other shapes.", "The conduction band may be cerium's 4f, which r²SCAN misplaces.", "The magnetic cell is twice as large as the crystal's primitive cell. That folds the bands, so the next band can be the same one, brought from another wavevector.", "The remaining notes are on the crystal's structure and ground state.", "The magnetic order is undecided, since the lowest states are too close to rank with confidence.", "Beside the open 4f shell of trivalent Ce, the gap in r²SCAN usually opens at the 4f levels, and one of this size was typically a third of HSE06's in our tests."], "on_the_method": {"known_error": "We have no test on magnets or on bands as narrow as its holes', whose masses depend strongly on the functional, and whose real carriers often hop as small polarons."}}, "run_times": {"this_property": ["r²SCAN single point with band energies, 6 runs (28 atoms, 72 k-points, spin-polarised): from 5.8 min (bands at 71 k-points) to 16 min (bands at 268 k-points) on 16 vCPUs (Intel Xeon), summing to 59 min.", "BoltzTraP2, band interpolation and Boltzmann transport (28 atoms, 12 bands, 567 irreducible k-points): 19 s on 4 vCPUs (Intel Xeon).", "Together these used 16 vCPU-hours."]}}